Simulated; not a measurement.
{"material": "Pnma BaSi₂O₅(100) on P4₂/mnm MgF₂(100)", "family": "junctions of semiconductors and insulators", "design": {"substrate": "MgF2", "film": "BaSi2O5", "fit": 1}, "method": "One abrupt interface between two stoichiometric slabs in vacuum, at 0 K, with the film strained to the substrate. Indices are on the axes of each space group's standard setting. Each crystal was relaxed beforehand in r²SCAN+rVV10 in VASP. The learned potential PET-MAD ranked its faces and endings, and with D3 chose the arrangement, and but for magnetic metals and some other magnets set the film's thinning and inner displacements and each slab's far face, which DFT holds as they are. r²SCAN+rVV10 in our DFT code (PAW, 480 eV, dipole correction) relaxed up to 6 Å on each side of the interface, and the same atoms of each slab alone, for up to three pairs of endings. The values are those of the pair with the highest work of separation less the cost of its two cuts, which is the potential's less what the bare slabs gain in DFT. Band edges are those of the unstrained bulk crystals in HSE06, plus any spin–orbit shift from r²SCAN in VASP, lined up by the atoms' potentials in each slab's middle, and followed to the interface along any field there.", "check_against_measurements": {"summary": "The valence offsets were compared with published measurements on 103 pairs, whatever face was measured, and the conduction offsets on 40, many of them derived from measured gaps. They were 0.91 and 0.93 eV off (root mean square). Half of the valence offsets were within 0.38 eV, but 19 missed by over 1 eV, and the worst by 3.9 eV. Sorted afterwards, those with a face that is said to be made neutral by a partly filled plane, or with a warning of a field, did no better than predicting no change, and those with a gap of over 6 eV were about 1.2 eV off. The work and the dipole are unchecked. About a fifth of the library was added after this comparison: most of its magnets, ordered alloys and semimetals, every crystal of over 24 atoms, and those with Pr, Nd or a noble gas.", "properties": {"valence offset": {"bar": "missed, with a mean error in a change of 0.92 eV, against a bar of 0.35 and 1.76 for predicting no change", "least_change_taken_as_resolved": "0.95 eV"}, "conduction offset": {"bar": "missed, with a mean error in a change of 0.70 eV, against a bar of 0.35 and 1.42 for predicting no change", "least_change_taken_as_resolved": "0.95 eV"}}}, "warnings": ["Only those faces of BaSi₂O₅ that have small cells were tried, so it may have one of lower energy.", "Nothing tests how far the two crystals would react in time, or whether this interface could be grown. Other faces, endings or oxygen contents can give very different values."], "substrate": {"formula": "MgF2", "space_group": "P4_2/mnm", "lattice_lengths_A": [4.586, 4.586, 3.027], "face": "(100)", "cells_in_the_ending": 1, "outer_planes_before_relaxing": "F, Mg at 0.9 Å, F at 1.8 Å, F at 2.3 Å", "on_the_relaxed_bare_face": "each element's outermost atom lies at a depth of 0.0 Å for F and 1.0 Å for Mg", "hse06_gap_eV": 9.63, "r2scan_rvv10_gap_without_spin_orbit_coupling_eV": 8.14, "spin_orbit_coupling_included": false, "bare_ionisation_energy_eV": 11.62, "bare_electron_affinity_eV": 1.99}, "film": {"formula": "BaSi2O5", "space_group": "Pnma", "lattice_lengths_A": [13.518, 7.658, 4.581], "face": "(100)", "cells_in_the_ending": 1, "outer_planes_before_relaxing": "Ba, O₂ at 0.6 Å, Si₂O at 1.8 Å, O₂ at 2.4 Å", "on_the_relaxed_bare_face": "each element's outermost atom lies at a depth of 0.0 Å for Ba, 0.3 Å for O and 1.6 Å for Si", "note": "The lattice lengths are the unstrained crystal's, and the bare levels the strained film's.", "hse06_gap_eV": 6.68, "r2scan_rvv10_gap_without_spin_orbit_coupling_eV": 5.45, "spin_orbit_coupling_included": true, "bare_ionisation_energy_eV": 5.99, "bare_electron_affinity_eV": -0.69}, "fit": "2 cells of BaSi₂O₅(100) on 5 of MgF₂(100), with [001] along [010], in 69.4 Å² and 216 atoms; the film is strained by +0.1% and −1.2% in the plane and +0.5% along its normal", "values": {"valence_offset_eV": 4.84, "conduction_offset_eV": 1.89, "work_of_separation_J_per_m2": 0.31, "shortest_distance_across_A": 2.6, "interface_dipole_eV": -0.78, "alignment": "staggered (type II), with the lower conduction edge in MgF₂ and the higher valence edge in BaSi₂O₅"}, "standard_errors": {}, "definitions": {"valence_offset_eV": "The film's valence edge less the substrate's.", "conduction_offset_eV": "The film's conduction edge less the substrate's.", "work_of_separation_J_per_m2": "The energy to part the interface into two relaxed slabs, with the film still strained.", "shortest_distance_across_A": "The shortest distance between an atom of the substrate and one of the film.", "interface_dipole_eV": "How far joining raises the film's levels against the substrate's, from where a common vacuum level puts them."}, "search": ["the learned potential PET-MAD, with D3's dispersion, relaxed 32 placings, and has a work of separation of 0.37 J/m² for this one", "MgF₂ ends, before relaxing and in one cell of its face, in F, Mg at 0.9 Å, F at 1.8 Å, F at 2.3 Å", "BaSi₂O₅ ends, before relaxing and in one cell of its face, in Ba, O₂ at 0.6 Å, Si₂O at 1.8 Å, O₂ at 2.4 Å"], "other_endings": [], "bonding": "shortest distance across 2.60 Å (Ba–F, the film's atom first); contacts within 1.17 times their covalent radii and 0.7 Å of both atoms' shortest: Ba–F 4.3 per nm² at 2.60–3.00 Å", "structure": {"cell_A": [[0.0, 4.586, 0.0], [-15.133, 0.0, 0.0], [0.0, 0.0, 53.76]], "symbols": "F Mg F F Mg F F Mg F F Mg F F Mg F F Mg F F Mg F F Mg F F Mg F F Mg F F Mg F F Mg F F Mg F F Mg F F Mg F F Mg F F Mg F F Mg F F Mg F F Mg F F Mg F F Mg F F Mg F F Mg F F Mg F F Mg F F Mg F F Mg F F Mg F F Mg F F Mg F F Mg F F Mg F F Mg F F Mg F F Mg F F Mg F F Mg F F Mg F F Mg F Ba O O O Si Si O O O O Si Si O O O Ba Ba O O O Si Si O O O O Si Si O O O Ba Ba O O O Si Si O O O O Si Si O O O Ba Ba O O O Si Si O O O O Si Si O O O Ba Ba O O O Si Si O O O O Si Si O O O Ba Ba O O O Si Si O O O O Si Si O O O Ba", "substrate_atoms": 120, "positions_from_the_learned_potential_A": [[-12.11, 1.64, 7.37], [-10.59, 2.24, 8.36], [-12.11, 3.31, 9.2], [-10.59, 0.95, 9.82], [-12.11, 0.0, 10.69], [-10.59, 3.66, 11.58], [-12.11, 1.37, 12.1], [-10.59, 2.29, 13.0], [-12.11, 3.2, 13.91], [-10.59, 0.9, 14.39], [-12.11, 0.0, 15.3], [-10.59, 3.68, 16.2], [-12.11, 1.39, 16.68], [-10.59, 2.29, 17.59], [-12.11, 3.2, 18.49], [-10.59, 0.9, 18.98], [-12.11, 0.0, 19.88], [-10.59, 3.66, 20.78], [-12.1, 1.35, 21.34], [-10.6, 2.32, 22.2], [-12.11, 3.29, 23.05], [-10.61, 1.07, 23.73], [-12.1, 4.54, 24.55], [-10.59, 3.86, 25.46], [-9.08, 1.64, 7.37], [-7.57, 2.24, 8.36], [-9.08, 3.31, 9.2], [-7.57, 0.95, 9.82], [-9.08, 0.0, 10.69], [-7.57, 3.66, 11.58], [-9.08, 1.37, 12.1], [-7.57, 2.29, 13.0], [-9.08, 3.2, 13.91], [-7.57, 0.9, 14.39], [-9.08, 0.0, 15.3], [-7.57, 3.68, 16.2], [-9.08, 1.39, 16.68], [-7.57, 2.29, 17.59], [-9.08, 3.2, 18.49], [-7.57, 0.9, 18.98], [-9.08, 0.0, 19.88], [-7.57, 3.66, 20.78], [-9.08, 1.35, 21.34], [-7.57, 2.31, 22.19], [-9.08, 3.29, 23.05], [-7.57, 1.09, 23.76], [-9.11, 4.57, 24.52], [-7.54, 3.79, 25.32], [-6.05, 1.64, 7.37], [-4.54, 2.24, 8.36], [-6.05, 3.31, 9.2], [-4.54, 0.95, 9.82], [-6.05, 0.0, 10.69], [-4.54, 3.66, 11.58], [-6.05, 1.37, 12.1], [-4.54, 2.29, 13.0], [-6.05, 3.2, 13.91], [-4.54, 0.9, 14.39], [-6.05, 0.0, 15.3], [-4.54, 3.68, 16.2], [-6.05, 1.39, 16.68], [-4.54, 2.29, 17.59], [-6.05, 3.2, 18.49], [-4.54, 0.9, 18.98], [-6.05, 0.0, 19.88], [-4.54, 3.66, 20.78], [-6.05, 1.33, 21.36], [-4.53, 2.3, 22.2], [-6.04, 3.28, 23.03], [-4.49, 1.06, 23.76], [-6.02, 4.58, 24.45], [-4.6, 3.81, 25.46], [-3.03, 1.64, 7.37], [-1.51, 2.24, 8.36], [-3.03, 3.31, 9.2], [-1.51, 0.95, 9.82], [-3.03, 0.0, 10.69], [-1.51, 3.66, 11.58], [-3.03, 1.37, 12.1], [-1.51, 2.29, 13.0], [-3.03, 3.2, 13.91], [-1.51, 0.9, 14.39], [-3.03, 0.0, 15.3], [-1.51, 3.68, 16.2], [-3.03, 1.39, 16.68], [-1.51, 2.29, 17.59], [-3.03, 3.2, 18.49], [-1.51, 0.9, 18.98], [-3.03, 0.0, 19.88], [-1.52, 3.66, 20.78], [-3.03, 1.35, 21.34], [-1.53, 2.29, 22.19], [-3.02, 3.27, 23.08], [-1.55, 1.05, 23.75], [-3.02, 4.48, 24.62], [-1.42, 3.79, 25.44], [-0.0, 1.64, 7.37], [-13.62, 2.24, 8.36], [-0.0, 3.31, 9.2], [-13.62, 0.95, 9.82], [-0.0, 0.0, 10.69], [-13.62, 3.66, 11.58], [-15.13, 1.37, 12.1], [-13.62, 2.29, 13.0], [0.0, 3.2, 13.91], [-13.62, 0.9, 14.39], [0.0, 0.0, 15.3], [-13.62, 3.68, 16.2], [0.0, 1.39, 16.68], [-13.62, 2.29, 17.59], [0.0, 3.2, 18.49], [-13.62, 0.9, 18.98], [0.0, 0.0, 19.88], [-13.62, 3.66, 20.78], [-0.0, 1.32, 21.36], [-13.61, 2.3, 22.18], [-0.01, 3.25, 23.0], [-13.61, 1.07, 23.75], [-0.02, 4.56, 24.39], [-13.68, 3.78, 25.35], [-10.91, 0.71, 46.39], [-9.41, 3.21, 46.04], [-12.39, 3.21, 46.02], [-7.12, 2.2, 45.06], [-5.6, 2.67, 44.76], [-8.64, 2.68, 44.77], [-9.44, 1.34, 44.23], [-12.38, 1.32, 44.23], [-8.56, 3.63, 43.44], [-5.68, 3.62, 43.42], [-12.45, 0.36, 42.91], [-9.36, 0.37, 42.92], [-10.9, 4.48, 42.62], [-8.72, 0.94, 41.6], [-5.51, 0.93, 41.58], [-7.13, 3.05, 41.01], [-10.91, 1.02, 39.84], [-9.32, 3.12, 39.26], [-12.53, 3.14, 39.27], [-7.13, 4.18, 38.25], [-5.6, 3.7, 37.94], [-8.67, 3.7, 37.94], [-9.47, 0.44, 37.43], [-12.36, 0.44, 37.44], [-8.58, 2.74, 36.62], [-5.69, 2.73, 36.63], [-12.45, 1.41, 36.12], [-9.38, 1.41, 36.12], [-10.92, 1.89, 35.81], [-8.75, 0.84, 34.79], [-5.54, 0.83, 34.81], [-7.13, 3.32, 34.22], [-10.91, 0.75, 33.05], [-9.32, 3.2, 32.5], [-12.51, 3.22, 32.51], [-7.13, 2.19, 31.5], [-5.58, 2.64, 31.2], [-8.68, 2.65, 31.17], [-9.46, 1.33, 30.63], [-12.35, 1.35, 30.64], [-8.59, 3.63, 29.87], [-5.65, 3.63, 29.9], [-12.43, 0.39, 29.31], [-9.4, 0.36, 29.3], [-10.92, 4.46, 29.05], [-8.64, 0.87, 28.01], [-5.6, 0.87, 28.05], [-7.09, 2.95, 27.75], [-3.34, 0.71, 46.39], [-1.85, 3.21, 46.04], [-4.83, 3.21, 46.02], [-14.69, 2.2, 45.06], [-13.17, 2.67, 44.76], [-1.07, 2.68, 44.77], [-1.87, 1.34, 44.23], [-4.82, 1.32, 44.23], [-0.99, 3.63, 43.44], [-13.25, 3.62, 43.42], [-4.88, 0.36, 42.91], [-1.79, 0.37, 42.92], [-3.34, 4.48, 42.62], [-1.16, 0.94, 41.6], [-13.08, 0.93, 41.58], [-14.7, 3.05, 41.01], [-3.35, 1.02, 39.84], [-1.75, 3.12, 39.26], [-4.96, 3.14, 39.27], [-14.7, 4.18, 38.25], [-13.16, 3.7, 37.94], [-1.1, 3.7, 37.94], [-1.9, 0.44, 37.43], [-4.79, 0.44, 37.44], [-1.01, 2.74, 36.62], [-13.26, 2.73, 36.63], [-4.88, 1.41, 36.12], [-1.82, 1.41, 36.12], [-3.35, 1.89, 35.81], [-1.18, 0.84, 34.79], [-13.1, 0.83, 34.81], [-14.7, 3.32, 34.22], [-3.35, 0.75, 33.05], [-1.75, 3.23, 32.52], [-4.94, 3.19, 32.53], [-14.7, 2.2, 31.49], [-13.15, 2.67, 31.17], [-1.1, 2.69, 31.18], [-1.92, 1.39, 30.64], [-4.79, 1.33, 30.66], [-1.0, 3.69, 29.9], [-13.24, 3.65, 29.88], [-4.85, 0.36, 29.33], [-1.83, 0.41, 29.32], [-3.33, 4.46, 29.06], [-1.1, 0.93, 28.03], [-13.18, 0.92, 28.03], [-14.73, 3.03, 27.71]], "relaxed_positions_A": [[-12.11, 1.64, 7.37], [-10.59, 2.24, 8.36], [-12.11, 3.31, 9.2], [-10.59, 0.95, 9.82], [-12.11, 0.0, 10.69], [-10.59, 3.66, 11.58], [-12.11, 1.37, 12.1], [-10.59, 2.29, 13.0], [-12.11, 3.2, 13.91], [-10.59, 0.9, 14.39], [-12.11, 0.0, 15.3], [-10.59, 3.68, 16.2], [-12.11, 1.39, 16.68], [-10.59, 2.29, 17.59], [-12.11, 3.2, 18.49], [-10.59, 0.9, 18.98], [-12.11, 0.0, 19.88], [-10.59, 3.66, 20.77], [-12.1, 1.36, 21.33], [-10.59, 2.33, 22.23], [-12.11, 3.31, 23.05], [-10.61, 1.07, 23.75], [-12.1, 4.54, 24.6], [-10.58, 3.79, 25.43], [-9.08, 1.64, 7.37], [-7.57, 2.24, 8.36], [-9.08, 3.31, 9.2], [-7.57, 0.95, 9.82], [-9.08, 0.0, 10.69], [-7.57, 3.66, 11.58], [-9.08, 1.37, 12.1], [-7.57, 2.29, 13.0], [-9.08, 3.2, 13.91], [-7.57, 0.9, 14.39], [-9.08, 0.0, 15.3], [-7.57, 3.68, 16.2], [-9.08, 1.39, 16.68], [-7.57, 2.29, 17.59], [-9.08, 3.2, 18.49], [-7.57, 0.9, 18.98], [-9.08, 0.0, 19.88], [-7.57, 3.65, 20.76], [-9.08, 1.36, 21.35], [-7.57, 2.32, 22.21], [-9.08, 3.32, 23.04], [-7.56, 1.1, 23.76], [-9.1, 4.58, 24.56], [-7.53, 3.78, 25.3], [-6.05, 1.64, 7.37], [-4.54, 2.24, 8.36], [-6.05, 3.31, 9.2], [-4.54, 0.95, 9.82], [-6.05, 0.0, 10.69], [-4.54, 3.66, 11.58], [-6.05, 1.37, 12.1], [-4.54, 2.29, 13.0], [-6.05, 3.2, 13.91], [-4.54, 0.9, 14.39], [-6.05, 0.0, 15.3], [-4.54, 3.68, 16.2], [-6.05, 1.39, 16.68], [-4.54, 2.29, 17.59], [-6.05, 3.2, 18.49], [-4.54, 0.9, 18.98], [-6.05, 0.0, 19.88], [-4.53, 3.65, 20.77], [-6.05, 1.34, 21.35], [-4.53, 2.31, 22.21], [-6.04, 3.3, 23.0], [-4.49, 1.04, 23.74], [-6.01, 4.58, 24.45], [-4.59, 3.75, 25.4], [-3.03, 1.64, 7.37], [-1.51, 2.24, 8.36], [-3.03, 3.31, 9.2], [-1.51, 0.95, 9.82], [-3.03, 0.0, 10.69], [-1.51, 3.66, 11.58], [-3.03, 1.37, 12.1], [-1.51, 2.29, 13.0], [-3.03, 3.2, 13.91], [-1.51, 0.9, 14.39], [-3.03, 0.0, 15.3], [-1.51, 3.68, 16.2], [-3.03, 1.39, 16.68], [-1.51, 2.29, 17.59], [-3.03, 3.2, 18.49], [-1.51, 0.9, 18.98], [-3.03, 0.0, 19.88], [-1.52, 3.65, 20.76], [-3.03, 1.36, 21.32], [-1.53, 2.29, 22.2], [-3.01, 3.28, 23.06], [-1.54, 1.04, 23.73], [-3.01, 4.47, 24.62], [-1.41, 3.74, 25.39], [-0.0, 1.64, 7.37], [-13.62, 2.24, 8.36], [-0.0, 3.31, 9.2], [-13.62, 0.95, 9.82], [-0.0, 0.0, 10.69], [-13.62, 3.66, 11.58], [-15.13, 1.37, 12.1], [-13.62, 2.29, 13.0], [0.0, 3.2, 13.91], [-13.62, 0.9, 14.39], [0.0, 0.0, 15.3], [-13.62, 3.68, 16.2], [0.0, 1.39, 16.68], [-13.62, 2.29, 17.59], [0.0, 3.2, 18.49], [-13.62, 0.9, 18.98], [0.0, 0.0, 19.88], [-13.62, 3.65, 20.76], [0.01, 1.33, 21.35], [-13.6, 2.31, 22.2], [-0.0, 3.27, 22.98], [-13.61, 1.07, 23.74], [-0.01, 4.56, 24.39], [-13.68, 3.75, 25.32], [-10.92, 0.68, 46.33], [-9.43, 3.19, 45.98], [-12.41, 3.18, 45.96], [-7.14, 2.17, 45.0], [-5.62, 2.65, 44.7], [-8.66, 2.66, 44.71], [-9.45, 1.31, 44.17], [-12.4, 1.3, 44.17], [-8.57, 3.61, 43.38], [-5.7, 3.59, 43.36], [-12.46, 0.33, 42.85], [-9.38, 0.34, 42.86], [-10.92, 4.46, 42.56], [-8.74, 0.92, 41.54], [-5.53, 0.9, 41.53], [-7.14, 3.02, 40.95], [-10.93, 1.0, 39.78], [-9.34, 3.1, 39.2], [-12.54, 3.11, 39.21], [-7.15, 4.15, 38.19], [-5.61, 3.67, 37.88], [-8.68, 3.68, 37.88], [-9.48, 0.42, 37.37], [-12.38, 0.42, 37.38], [-8.59, 2.72, 36.56], [-5.7, 2.71, 36.57], [-12.46, 1.38, 36.06], [-9.4, 1.38, 36.06], [-10.93, 1.86, 35.76], [-8.76, 0.82, 34.73], [-5.55, 0.8, 34.75], [-7.14, 3.29, 34.16], [-10.93, 0.73, 32.99], [-9.34, 3.19, 32.42], [-12.53, 3.2, 32.42], [-7.15, 2.15, 31.38], [-5.6, 2.61, 31.11], [-8.69, 2.64, 31.09], [-9.5, 1.34, 30.52], [-12.36, 1.35, 30.53], [-8.59, 3.64, 29.8], [-5.67, 3.6, 29.82], [-12.44, 0.37, 29.22], [-9.43, 0.35, 29.21], [-10.94, 4.4, 28.98], [-8.7, 0.85, 27.9], [-5.63, 0.84, 27.96], [-7.12, 2.9, 27.72], [-3.36, 0.68, 46.33], [-1.86, 3.19, 45.98], [-4.84, 3.18, 45.96], [-14.7, 2.17, 45.0], [-13.18, 2.65, 44.7], [-1.09, 2.66, 44.71], [-1.89, 1.31, 44.17], [-4.83, 1.3, 44.17], [-1.0, 3.61, 43.38], [-13.26, 3.59, 43.36], [-4.9, 0.33, 42.85], [-1.81, 0.34, 42.86], [-3.35, 4.46, 42.56], [-1.17, 0.92, 41.54], [-13.09, 0.9, 41.53], [-14.71, 3.02, 40.95], [-3.36, 1.0, 39.78], [-1.77, 3.1, 39.2], [-4.98, 3.11, 39.21], [-14.71, 4.15, 38.19], [-13.18, 3.67, 37.88], [-1.11, 3.68, 37.88], [-1.92, 0.42, 37.37], [-4.81, 0.42, 37.38], [-1.03, 2.72, 36.56], [-13.27, 2.71, 36.57], [-4.9, 1.38, 36.06], [-1.83, 1.38, 36.06], [-3.36, 1.86, 35.76], [-1.2, 0.82, 34.73], [-13.12, 0.8, 34.75], [-14.71, 3.29, 34.16], [-3.36, 0.73, 32.99], [-1.76, 3.2, 32.44], [-4.96, 3.17, 32.44], [-14.71, 2.16, 31.38], [-13.17, 2.65, 31.08], [-1.12, 2.64, 31.11], [-1.94, 1.34, 30.57], [-4.8, 1.3, 30.57], [-1.03, 3.64, 29.82], [-13.28, 3.65, 29.8], [-4.87, 0.33, 29.25], [-1.85, 0.37, 29.25], [-3.35, 4.43, 28.97], [-1.1, 0.89, 27.97], [-13.17, 0.89, 27.92], [-14.74, 2.97, 27.66]], "largest_force_eV_per_A": 0.049}, "run_times": ["structure search with the learned potential PET-MAD and D3 (216 atoms): 720 s on 16 vCPUs (AMD EPYC).", "r²SCAN+rVV10 potentials and edges of a bulk crystal in our DFT code, 2 runs (6 to 32 atoms): 3 to 9 s each on 16 vCPUs (AMD EPYC).", "HSE06 band edges of a bulk crystal in our DFT code (6 atoms): 5 s on 16 vCPUs (Intel Xeon).", "HSE06 band edges of a bulk crystal in our DFT code (32 atoms): 20 s on 60 vCPUs (Intel Xeon).", "r²SCAN+rVV10 relaxation of a slab in our DFT code, 3 runs (96 to 216 atoms): 85 to 823 s each on 16 vCPUs (AMD EPYC, Intel Xeon).", "r²SCAN+rVV10 single point of a slab in our DFT code, 3 runs (96 to 216 atoms): 60 to 237 s each on 16 vCPUs (AMD EPYC, Intel Xeon)."]}